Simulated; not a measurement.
{"series": "Adsorption of the compounds MCp2 on bare NiSi(010), in the setting Pnma, whose b is the shortest axis", "what_changes": "the central atom M", "about": "These values are gathered from the members' own records, and the series may have further members that aren't given here. A pair of members is compared in the methods that have both. The methods disagree on it if two put it in opposite orders, each by more than any stated margin, and it's otherwise too close to tell if one is within that margin. Signs are counted likewise. A percentage is null where the mean size is within the margin. Agreement between methods doesn't show that they're right.", "quantities": [{"quantity": "adsorption energy, in eV", "methods_and_checks": ["Plane-wave PAW DFT, with one adsorbate in a periodic slab's cell. A learned potential proposed the poses, r²SCAN+rVV10 relaxed the best, and the other functionals took its lowest structure, which they relaxed again on metals and left as it was elsewhere, so another form may be lower in them. Each value is for the lowest structure found in which the adsorbate stays whole, counted from the clean slab and the free adsorbate, and is negative for binding. A member that reacted in every start, or in effect in its lowest structure, is missing. Reactions weren't searched for and no barrier was calculated, so a member with no remark on a lower product may be only metastable too. Members can also differ in their cell, as each one's coverage shows, and unlike surfaces in their slab's thickness and in how fully they're ended."], "members": [{"member": "CoCp2", "note": "0.9 per nm²; Co bonded to the surface's Si at 2.29 Å, with 4 Co–C bonds much stretched, with 4 Ni–Si bonds of the slab opened; counted from a metastable form of the clean slab; its class is unchecked against measurements; its own record has a doubt", "r²SCAN+rVV10": -2.27, "rev-vdW-DF2": -2.24, "vdW-DF2": -1.3}, {"member": "NiCp2", "note": "0.9 per nm²; C bonded to the surface's Si at 1.94 Å, with 2 Ni–C bonds much stretched; counted from a metastable form of the clean slab; its class is unchecked against measurements; its own record has a doubt", "r²SCAN+rVV10": -2.11, "rev-vdW-DF2": -2.13, "vdW-DF2": -1.22}, {"member": "RuCp2", "note": "0.9 per nm²; Ru bonded to the surface's Si at 2.34 Å, with 4 Ru–C bonds much stretched; counted from a metastable form of the clean slab; its class is unchecked against measurements; its own record has a doubt", "r²SCAN+rVV10": -2.29, "rev-vdW-DF2": -1.95, "vdW-DF2": -1.07}], "agreement": {"margin": 0.05, "all methods": {"on_each_member's_sign": {"agree": 3, "disagree": 0}, "on_each_pair's_order": {"agree": 1, "disagree": 1, "too_close_to_tell": 1}}, "rev-vdW-DF2 against r²SCAN+rVV10": {"on_each_member's_sign": {"agree": 3, "disagree": 0}, "on_each_pair's_order": {"agree": 1, "disagree": 1, "too_close_to_tell": 1}, "mean_difference": 0.117, "mean_absolute_difference_as_percent_of_the_mean_size": 5.8, "mean_absolute_difference_in_changes_between_members_as_percent_of_their_mean_size": 200.0}, "vdW-DF2 against r²SCAN+rVV10": {"on_each_member's_sign": {"agree": 3, "disagree": 0}, "on_each_pair's_order": {"agree": 1, "disagree": 1, "too_close_to_tell": 1}, "mean_difference": 1.03, "mean_absolute_difference_as_percent_of_the_mean_size": 46.2, "mean_absolute_difference_in_changes_between_members_as_percent_of_their_mean_size": 183.3}}}]}